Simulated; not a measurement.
{"reaction": "Hf(N(CH3)2)3Cp + HCl → Hf(N(CH3)2)2CpCl + HN(CH3)2", "what": "Protolysis in the gas: the Cl of HCl takes the place of N(CH3)2 on Hf, and that leaves with its H.", "abbreviations": {"Cp": "cyclopentadienyl, C5H5"}, "about": "One reaction of two uncharged molecules in the gas. The first is a precursor for atomic layer or chemical vapour deposition, a fragment of one or the product of its earlier exchanges, and the other a co-reactant, etchant, by-product or radical that it may meet. Such reactions run where doses overlap, and are only analogues of those on a surface. The reaction was listed by rule, so the same pair may react faster in another way, and its molecules may never have been made. Each is taken as a monomer, though some, such as BH3 and many of Al's, dimerise. Formulas show which atoms are joined, and no multiple bonds.", "method": {"program": "PySCF 2.15.1, in Gaussian basis sets with density fitting. Elements beyond Kr have scalar-relativistic core potentials, and lighter ones no relativity.", "search": "The learned potential OrbMol-v2 searched each molecule's shapes, conformers and spins. It sought the path from random guesses with the bonds half made, and by drawing the free molecules together, and followed each saddle down on both sides. Isomers of one complex are taken to interconvert freely.", "structures": "The lowest few forms of each molecule and the lowest path's saddles were relaxed in ωB97X-D3(BJ), in def2-TZVP with def2-SVP on C and H. So were that path's intermediates, and the reactants' complex and the deepest one where the potential binds them by over 34 kJ/mol, in one whole spin. That functional also gave the harmonic vibrations (by finite differences), the dipoles, the Mayer bond orders and the Hirshfeld charges, whose free atoms are spherical, spin-restricted Hartree–Fock ones.", "energies": "Single points on those structures in def2-TZVPD, with no counterpoise correction. ωB97M-V is the main method, and each molecule has the spin that is lowest in it. Open shells are unrestricted, and so is a singlet saddle, pair's complex or molecule with a partly filled d shell, where ωB97X-D3(BJ) finds that lower. Those states were tested for stability only in that functional, from which the others start. The d⁰ molecules of Cr, Ru and Os were tested too, unless a doubt says otherwise, but are taken as open shells only where all four functionals prefer that by 8 kJ/mol or more, since exact exchange favours it. Other singlet molecules are restricted and untested. r²SCAN has no exact exchange, and usually puts barriers too low. Spin–orbit coupling is left out, but for the levels of free O, OH and halogen atoms, which are from separate first-order PBE0 runs in our DFT code.", "thermal_terms": "Ideal gases at 1 bar, of rigid rotors with unscaled harmonic vibrations, each in one conformer. The entropy of modes under about 100 cm⁻¹ is damped by Grimme's formula. All the methods share these terms.", "rates": "Transition-state theory from the free reactants over each saddle, with Eckart's tunnelling. That is in series with their meeting, as hard spheres 5 Å across, and with the products' parting, by detailed balance with such a meeting (or for a single product, with its falling apart at kT/h). They're forward rates, in the limit of high pressure, with any complex in a steady state. An error of 10 kJ/mol changes one eightfold at 300 °C. The shared entropies' error can be tenfold too, and isn't in the spread."}, "known_errors": ["Against measurements on small molecules, ωB97M-V missed three of our five marks. Its reaction enthalpies are off by 7 kJ/mol on average (8%) in 27 cases with no transition metal, which passed, and by 20 (24%) in 14 with one, which missed. Its 16 rates of abstraction are off threefold on average, which passed. Its 12 other rates are off twentyfold, and their changes between like cases by 106%, which missed. The worst are its only two of transition metals: Ti(NMe2)4 with NH3 is ten million times too slow, for no known reason, and Fe(CO)4 with H2, which changes spin, 20,000 times too fast. Its 20 activation energies are off by 7 kJ/mol (42%), which missed. In that order CCSD(T), which lacks that Ti case, is off by 6%, 16%, elevenfold, eightfold and 21%. Four more cases have no calculated rate. Nearly all the rates are of silanes and germanes, and none is of Mo, W, Ru, Rh or Ir, nor of an exchange between centres, a silylation, an addition to an oxo or a transfer of O.", "In 47 random cases with a rate, most of them small, a separate search from other random starts gave one over ten times higher in 1 (2%), by 300,000 times, and over ten times lower in 2.", "DFT refines only the potential's lowest saddle for a stage, unless that fails. "], "molecules": {"Hf(N(CH3)2)3Cp": {"spin": "singlet", "reacting_bonds": ["Hf–N 2.05 Å, order 1.04"], "charges_e": ["Hf +0.63"], "dipole_D": 0.23, "symmetry_number": 1}, "HCl": {"spin": "singlet", "reacting_bonds": ["H–Cl 1.28 Å, order 0.99"], "dipole_D": 1.26, "symmetry_number": 1}, "Hf(N(CH3)2)2CpCl": {"spin": "singlet", "reacting_bonds": ["Hf–Cl 2.41 Å, order 1.01"], "charges_e": ["Hf +0.58"], "dipole_D": 3.11, "symmetry_number": 1}, "HN(CH3)2": {"spin": "singlet", "reacting_bonds": ["H–N 1.01 Å, order 0.98"], "dipole_D": 1.07, "symmetry_number": 1}}, "reaction_enthalpy_at_298_K_kJ_mol": {"ωB97M-V": -114.1, "PW6B95-D3(BJ)": -117.6, "PBE0-D3(BJ)": -117.0, "r²SCAN-D4": -116.5, "range": "3.5 kJ/mol, 3% of their mean size", "signs": "agree"}, "of_which_zero_point_kJ_mol": 16.4, "reaction_entropy_at_298_K_J_mol_K": 22.6, "ωB97M-V_reaction_free_energy_at_1_bar_kJ_mol": {"100 °C": -123.0, "200 °C": -125.7, "300 °C": -128.2, "400 °C": -130.7}, "paths": [{"whole_spin": "singlet", "tries": 88, "path": "The lowest found. A lower one may exist.", "stages": [{"no_barrier": "On the potential the free reactants can fall together into the products' complex with no barrier. ωB97X-D3(BJ) single points at 19 places on that approach, from +7 to -188 kJ/mol over those molecules in their lowest spins, show none over 4 kJ/mol, though one between two of them wouldn't show, and that functional and basis tend to bind more than ωB97M-V does."}], "lowest_complexes_found": [{"what": "the products' complex", "enthalpy_over_the_free_reactants_at_298_K_kJ_mol": {"ωB97M-V": -158.6, "PW6B95-D3(BJ)": -156.7, "PBE0-D3(BJ)": -151.2, "r²SCAN-D4": -150.6, "range": "8.0 kJ/mol, 5% of their mean size", "signs": "agree"}, "entropy_at_298_K_J_mol_K": -174.3, "parting": ["Hf–N 2.50 Å, order 0.31", "H–Cl 2.58 Å, order 0.02"], "forming": ["Hf–Cl 2.50 Å, order 0.84", "H–N 1.02 Å, order 0.94"], "charge_on_the_first_reactants_atoms_e": 0.17}]}], "rates": {"no_saddle": "The methods enter only by the reaction's free energy, so their agreement says nothing of the rate's error.", "°C": [100, 200, 300, 400], "log10_rate_constant_cm3_per_molecule_and_s": {"hard spheres": [-9.4, -9.4, -9.3, -9.3]}, "ωB97M-V_log10_chance_per_collision": [0.0, 0.0, 0.0, 0.0], "ωB97M-V_limited_at_300_°C_by": "the reactants' meeting, so this is only a ceiling, and the need to line up can make the real rate far lower"}, "run_times": ["search over shapes, conformers and spins, with the learned potential OrbMol-v2, 2 runs (30 to 38 atoms): 176 to 230 s each on 16 vCPUs (AMD EPYC).", "ωB97X-D3(BJ) relaxations and vibrations, and single points in four functionals, in PySCF, 2 runs (30 to 38 atoms): 3,010 to 7,710 s each on 16 vCPUs (AMD EPYC).", "search over shapes, conformers and spins, with the learned potential OrbMol-v2, 2 runs (2 to 10 atoms): 10 to 25 s each on 4 vCPUs (AMD EPYC).", "ωB97X-D3(BJ) relaxations and vibrations, and single points in four functionals, in PySCF, 2 runs (2 to 10 atoms): 8 to 95 s each on 4 vCPUs (AMD EPYC).", "search for a reaction's path, with the learned potential OrbMol-v2 (40 atoms): 4,005 s on 16 vCPUs (AMD EPYC).", "ωB97X-D3(BJ) single points along a path, in PySCF (40 atoms): 689 s on 32 vCPUs (AMD EPYC).", "ωB97X-D3(BJ) relaxation of a complex, its vibrations, and single points in four functionals, in PySCF (40 atoms): 7,345 s on 32 vCPUs (AMD EPYC)."]}